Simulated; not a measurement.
{"property": "nucleation of a metal on a surface: a small cluster, flat against heaped", "metal": "Co", "atoms": 3, "substrate": "monolayer WSe₂", "series": ["Co clusters on monolayer WSe₂, by the number of atoms", "Clusters of 3 atoms on monolayer WSe₂, by the metal", "Clusters of 3 Co atoms, by the substrate"], "slab": "It's one free-standing layer. Its cell has 48 atoms.", "method": "Plane-wave PAW DFT, with a dipole correction, a 2×2 k-mesh and 0.03 eV of Gaussian smearing, from which the energies are extrapolated to none. r²SCAN+rVV10 (cutoff 510 eV) chose the structures. PBEsol (420 eV) and rev-vdW-DF2 (420 eV) relaxed those again wherever they give a value, with no wider search. Each of these has its own lattice constant. In the DFT code each final energy had a search for lower electronic states with collinear spins, which doesn't try every magnetic order. There is no spin–orbit, zero-point or thermal term, and no vibrations were calculated. The free atom is in each method's lowest state, which needn't be the real atom's.", "search": "The learned potentials PET-MAD-S v1.6.0 and PET-OMat-S v1.0.0 (with D3) and a third one relaxed 390 random, grown and altered starts, and any that split or came within 4.3 Å of its periodic image was dropped. r²SCAN+rVV10 at 450 eV on a 1×1 k-mesh shifted off Γ began to relax 19 of their low structures, and went on with 8, of which 3 had the full settings. A potential also chose some of the relaxations' steps, but every structure here ends on DFT's own forces (at most 0.06 eV/Å, or 0.08 in the other relaxed methods).", "definitions": "A cluster is heaped if an atom sits on top of others, or stands over 1.2 Å above one and clearly further from the slab, so an upright one counts. Any other is called flat, and can be tilted, puckered or even three-dimensional. Either may be a saddle. One under which a bond of the slab has parted counts apart, as reacted. Reactions, alloying and defects weren't searched for. But for their difference, the energies are of the lower of flat and heaped, and a positive binding is a gain.", "known_errors": "This method missed our own marks against measurements. In r²SCAN+rVV10, dimers' binding on metals had a median error of 47% (0.09 eV; always guessing the measured median gives 34%), too strong in 6 of 14, with the right sign in 10 of 11 changes over 0.1 eV. Lone atoms' binding, nearly all on metals, had a median error of 26% (0.53 eV; always guessing the measured median gives 15%), too strong in 21 of 26, with the right sign in 48 of 62 changes over 0.1 eV. Whether the flat cluster of six is the lower gave the observed wetting in 50 of 59 pairs, and wrongly said 'wets' in 9 and 'does not wet' in 0, while guessing that metals alone are wetted gets 50. No nitride, silica or passivated face was among these. A search of twice the effort from another seed, on 25 random pairs of this sort, ended over 0.1 eV lower for 8 of 129 structures and as much higher for 1 (by at most 1.2 eV, or 11% of that one's binding against free atoms). It found 6 forms that the first hadn't, and missed 3. With a denser mesh (and a metal one layer thicker) or a wider sheet, the binding per atom of 12 clusters of four against free atoms moved by at most 0.09 eV (2%). Heaped less flat moved by at most 0.11 eV (10% of its mean size), but for one case whose new search missed the lowest heap, by 2.0 eV.", "doubts": ["Some of these results are doubtful; see the notes after them."], "energies_eV": {"heaped less flat, for the whole cluster (positive if flat is lower)": {"r²SCAN+rVV10": -0.73, "PBEsol": -0.76, "rev-vdW-DF2": -0.6}, "binding per atom, against lone adatoms": {"r²SCAN+rVV10": 0.6, "PBEsol": 0.39, "rev-vdW-DF2": 0.53}, "binding of the last atom, against a lone adatom": {"r²SCAN+rVV10": 0.84, "PBEsol": 0.19, "rev-vdW-DF2": 0.56}, "energy per atom over the bulk metal": {"r²SCAN+rVV10": 2.59, "PBEsol": 2.72, "rev-vdW-DF2": 2.56}, "binding per atom, against free atoms": {"r²SCAN+rVV10": 2.31, "PBEsol": 3.09, "rev-vdW-DF2": 2.61}}, "agreement_on_the_sign": {"heaped less flat, for the whole cluster (positive if flat is lower)": "all 3 methods agree", "binding per atom, against lone adatoms": "all 3 methods agree"}, "reacted_over_the_lowest_intact_in_r²SCAN+rVV10_eV": -2.95, "structures_in_r²SCAN+rVV10": {"surface_cell_ang": [[13.2, 0.0], [6.6, 11.43]], "flat": {"shape": "planar", "raised_atoms": 0, "distances_between_neighbours_ang": [2.2, 2.26, 2.38], "each_atom's_nearest_in_the_slab_ang": ["Se 2.32", "Se 2.34", "Se 2.32"], "heights_over_the_clean_slab's_highest_atom_but_H_ang": [2.19, 2.27, 2.19], "largest_move_of_a_slab_atom_but_H_ang": 0.03, "bader_charge_e": 0.46, "atoms'_Hirshfeld_moments_muB": [1.8, 1.9, 1.8], "moment_of_the_cell_muB": 5.0, "highest_filled_and_lowest_empty_level_on_the_mesh_from_the_vacuum_eV": [-3.83, -3.52], "binding_within_the_cluster_lifted_off_and_frozen_eV": 4.38, "binding_of_that_frozen_cluster_to_the_slab_eV": 1.81, "distance_to_its_periodic_image_ang": 10.9, "atoms_from_its_middle_ang": ["Co -0.97 0.96 -0.03", "Co -0.24 -1.30 0.05", "Co 1.21 0.34 -0.02"], "nearest_slab_atoms_ang": ["Se 1.59 1.01 -2.21", "Se -1.74 1.03 -2.21", "Se -0.08 -1.87 -2.22"]}, "heaped": {"shape": "planar", "raised_atoms": 1, "distances_between_neighbours_ang": [2.21, 2.32, 2.38], "each_atom's_nearest_in_the_slab_ang": ["Se 2.47", "Se 2.25, Se 2.26, Se 2.28", "Se 3.72"], "heights_over_the_clean_slab's_highest_atom_but_H_ang": [1.95, 1.09, 3.27], "largest_move_of_a_slab_atom_but_H_ang": 0.15, "bader_charge_e": 0.46, "atoms'_Hirshfeld_moments_muB": [1.9, 1.0, 2.2], "moment_of_the_cell_muB": 5.0, "highest_filled_and_lowest_empty_level_on_the_mesh_from_the_vacuum_eV": [-4.1, -3.53], "binding_within_the_cluster_lifted_off_and_frozen_eV": 4.38, "binding_of_that_frozen_cluster_to_the_slab_eV": 2.54, "distance_to_its_periodic_image_ang": 11.3, "atoms_from_its_middle_ang": ["Co 1.20 -0.66 -0.16", "Co -0.75 0.40 -1.01", "Co -0.46 0.26 1.17"], "nearest_slab_atoms_ang": ["Se -0.77 -1.60 -2.04", "Se -2.49 1.44 -2.01", "Se 0.99 1.46 -2.05", "Se 2.51 -1.45 -2.10", "W -0.77 0.44 -3.70"]}, "reacted": {"shape": "planar", "distances_between_neighbours_ang": [2.42, 2.42, 2.42], "each_atom's_nearest_in_the_slab_ang": ["Se 2.33, W 2.36, W 2.36, Se 2.38, Se 2.38", "Se 2.33, W 2.36, W 2.36, Se 2.38, Se 2.38", "Se 2.33, W 2.36, W 2.36, Se 2.38, Se 2.38"], "heights_over_the_clean_slab's_highest_atom_but_H_ang": [-0.3, -0.3, -0.3], "slab_bonds_parted": {"Se–W": 3}, "largest_move_of_a_slab_atom_but_H_ang": 1.57, "bader_charge_e": 0.19, "atoms'_Hirshfeld_moments_muB": [0.9, 0.9, 0.9], "moment_of_the_cell_muB": 3.0, "highest_filled_and_lowest_empty_level_on_the_mesh_from_the_vacuum_eV": [-4.79, -4.12], "distance_to_its_periodic_image_ang": 10.8, "atoms_from_its_middle_ang": ["Co 1.21 0.70 0.00", "Co 0.00 -1.40 0.00", "Co -1.21 0.70 0.00"], "nearest_slab_atoms_ang": ["Se 0.00 0.00 1.87", "W -1.89 -1.09 -1.39", "W 0.00 2.18 -1.39", "W 1.89 -1.09 -1.39", "Se -1.71 2.99 0.37", "Se -3.45 -0.01 0.37", "Se 1.74 -2.98 0.37", "Se 1.71 2.99 0.37", "Se -1.74 -2.98 0.37", "Se 3.45 -0.01 0.37", "W -3.33 1.92 -1.32", "W 0.00 -3.85 -1.32", "W 3.33 1.92 -1.32", "Se 0.00 0.00 -2.81"]}}, "lone_adatom": {"binding_against_the_free_atom_eV": {"r²SCAN+rVV10": 1.71, "PBEsol": 2.7, "rev-vdW-DF2": 2.08}, "in_r²SCAN+rVV10": {"each_atom's_nearest_in_the_slab_ang": ["Se 2.20, Se 2.21, Se 2.26"], "heights_over_the_clean_slab's_highest_atom_but_H_ang": [0.97], "largest_move_of_a_slab_atom_but_H_ang": 0.16, "bader_charge_e": 0.34, "atoms'_Hirshfeld_moments_muB": [1.2], "moment_of_the_cell_muB": 1.0, "highest_filled_and_lowest_empty_level_on_the_mesh_from_the_vacuum_eV": [-4.32, -3.61]}}, "free_atom's_unpaired_electrons": {"r²SCAN+rVV10": 3.0, "PBEsol": 3.0, "rev-vdW-DF2": 3.0, "HSE06+D3(BJ)": 3.0}, "bulk_metal_cohesive_energy_eV": {"r²SCAN+rVV10": 4.89, "PBEsol": 5.82, "rev-vdW-DF2": 5.17}, "fcc_Co_over_the_hcp_that_is_the_reference_eV": {"r²SCAN+rVV10": -0.04, "PBEsol": 0.02, "rev-vdW-DF2": 0.02}, "clean_slab_in_r²SCAN+rVV10": {"band_edges_from_the_vacuum_on_a_3x3_mesh_through_Gamma_eV": [-5.35, -3.64]}, "other_runs": "Those of the lone adatom, the clean slab and the other references are in this pair's record of two atoms, and each smaller cluster's in its own.", "notes_on_the_results": {"doubts": ["An atom of the flat cluster of 2 lies 0.7 Å below the slab's highest atom but H, and so in the surface or a hollow of it.", "With 2 and 3 Co a reacted structure lies lower in r²SCAN+rVV10, so the intact ones that the energies use are only metastable."]}, "run_times": ["relaxations with a learned potential, and not DFT, 3 runs (51 atoms): 1 to 9 s each on one shared H100.", "search for a cluster's structures on the learned potential PET-MAD-S v1.6.0 (51 atoms): 441 s on 8 vCPUs (AMD EPYC).", "search for a cluster's structures on the learned potential PET-OMat-S v1.0.0 (51 atoms): 306 s on 8 vCPUs (AMD EPYC).", "r²SCAN+rVV10 points of a first look at a cluster, in the DFT code, 4 runs (51 atoms): 216 to 313 s each on 8 vCPUs (AMD EPYC).", "r²SCAN+rVV10 points of a first look at a cluster (first steps chosen on PET-MAD-S v1.6.0, corrected to them), in the DFT code, 7 runs (51 atoms): 192 to 403 s each on 8 vCPUs (AMD EPYC).", "r²SCAN+rVV10 points of a first look at a cluster (first steps chosen on PET-OMat-S v1.0.0, corrected to them), in the DFT code, 8 runs (51 atoms): 144 to 309 s each on 8 vCPUs (AMD EPYC).", "r²SCAN+rVV10 points that relax a cluster (first steps chosen on PET-MAD-S v1.6.0, corrected to them), in the DFT code, 2 runs (51 atoms): 287 to 820 s each on 8 vCPUs (AMD EPYC).", "r²SCAN+rVV10 points that relax a cluster (first steps chosen on PET-OMat-S v1.0.0, corrected to them), in the DFT code, 4 runs (51 atoms): 70 to 241 s each on 8 vCPUs (AMD EPYC).", "r²SCAN+rVV10 points that relax a cluster, in the DFT code, 2 runs (51 atoms): 261 to 367 s each on 8 vCPUs (AMD EPYC).", "r²SCAN+rVV10 points that relax a cluster, with the search for lower states (first steps chosen on PET-OMat-S v1.0.0, corrected to them), in the DFT code, 2 runs (51 atoms): 783 to 1,172 s each on 16 vCPUs (AMD EPYC).", "r²SCAN+rVV10 points that relax a cluster, with the search for lower states, in the DFT code (51 atoms): 1,405 s on 16 vCPUs (AMD EPYC).", "PBEsol points that relax a cluster, with the search for lower states (first steps chosen on PET-OMat-S v1.0.0, corrected to them), in the DFT code (51 atoms): 340 s on 16 vCPUs (AMD EPYC).", "rev-vdW-DF2 points that relax a cluster, with the search for lower states (first steps chosen on PET-OMat-S v1.0.0, corrected to them), in the DFT code (51 atoms): 411 s on 16 vCPUs (AMD EPYC).", "r²SCAN+rVV10 single points of a cluster lifted off its slab, with the search for lower states, in the DFT code, 2 runs (3 atoms): 328 to 330 s each on 8 vCPUs (AMD EPYC).", "PBEsol points that relax a cluster, with the search for lower states, in the DFT code (51 atoms): 467 s on 16 vCPUs (AMD EPYC).", "rev-vdW-DF2 points that relax a cluster, with the search for lower states, in the DFT code (51 atoms): 490 s on 16 vCPUs (AMD EPYC)."]}